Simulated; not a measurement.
{"reaction": "SiH2Cl2 + H2O2 → SiHCl2OOH + H2", "what": "Protolysis in the gas: the OOH of H2O2 takes the place of H on Si, and that leaves with its H.", "about": "One reaction of two uncharged molecules in the gas. The first is a precursor for atomic layer or chemical vapour deposition, a fragment of one or the product of its earlier exchanges, and the other a co-reactant, etchant, by-product or radical that it may meet. Such reactions run where doses overlap, and are only analogues of those on a surface. The reaction was listed by rule, so the same pair may react faster in another way, and its molecules may never have been made. Each is taken as a monomer, though some, such as BH3 and many of Al's, dimerise. Formulas show which atoms are joined, and no multiple bonds.", "method": {"program": "PySCF 2.15.1, in Gaussian basis sets with density fitting. Elements beyond Kr have scalar-relativistic core potentials, and lighter ones no relativity.", "search": "The learned potential OrbMol-v2 searched each molecule's shapes, conformers and spins. It sought the path from random guesses with the bonds half made, and by drawing the free molecules together, and followed each saddle down on both sides. Isomers of one complex are taken to interconvert freely.", "structures": "The lowest few forms of each molecule and the lowest path's saddles were relaxed in ωB97X-D3(BJ), in def2-TZVP with def2-SVP on C and H. So were that path's intermediates, and the reactants' complex and the deepest one where the potential binds them by over 34 kJ/mol, in one whole spin. That functional also gave the harmonic vibrations (by finite differences), the dipoles, the Mayer bond orders and the Hirshfeld charges, whose free atoms are spherical, spin-restricted Hartree–Fock ones.", "energies": "Single points on those structures in def2-TZVPD, with no counterpoise correction. ωB97M-V is the main method, and each molecule has the spin that is lowest in it. Open shells are unrestricted, and so is a singlet saddle, pair's complex or molecule with a partly filled d shell, where ωB97X-D3(BJ) finds that lower. Those states were tested for stability only in that functional, from which the others start. The d⁰ molecules of Cr, Ru and Os were tested too, unless a doubt says otherwise, but are taken as open shells only where all four functionals prefer that by 8 kJ/mol or more, since exact exchange favours it. Other singlet molecules are restricted and untested. r²SCAN has no exact exchange, and usually puts barriers too low. Spin–orbit coupling is left out, but for the levels of free O, OH and halogen atoms, which are from separate first-order PBE0 runs in our DFT code.", "CCSD(T)": "On restricted Hartree–Fock orbitals with a frozen core, in def2-TZVPP, plus MP2's change on going to def2-QZVPP. It isn't extrapolated to a complete basis. Transition metals' outer s and p shells, and the d shells of Ga to Br and In to I, are correlated in these valence bases with no counterpoise correction, which overbinds their saddles and complexes (by up to 26 kJ/mol, or 39%, in a few tests in MP2).", "thermal_terms": "Ideal gases at 1 bar, of rigid rotors with unscaled harmonic vibrations, each in one conformer. The entropy of modes under about 100 cm⁻¹ is damped by Grimme's formula. All the methods share these terms.", "rates": "Transition-state theory from the free reactants over each saddle, with Eckart's tunnelling. That is in series with their meeting, as hard spheres 5 Å across, and with the products' parting, by detailed balance with such a meeting (or for a single product, with its falling apart at kT/h). They're forward rates, in the limit of high pressure, with any complex in a steady state. An error of 10 kJ/mol changes one eightfold at 300 °C. The shared entropies' error can be tenfold too, and isn't in the spread."}, "known_errors": ["Against measurements on small molecules, ωB97M-V missed three of our five marks. Its reaction enthalpies are off by 7 kJ/mol on average (8%) in 27 cases with no transition metal, which passed, and by 20 (24%) in 14 with one, which missed. Its 16 rates of abstraction are off threefold on average, which passed. Its 12 other rates are off twentyfold, and their changes between like cases by 106%, which missed. The worst are its only two of transition metals: Ti(NMe2)4 with NH3 is ten million times too slow, for no known reason, and Fe(CO)4 with H2, which changes spin, 20,000 times too fast. Its 20 activation energies are off by 7 kJ/mol (42%), which missed. In that order CCSD(T), which lacks that Ti case, is off by 6%, 16%, elevenfold, eightfold and 21%. Four more cases have no calculated rate. Nearly all the rates are of silanes and germanes, and none is of Mo, W, Ru, Rh or Ir, nor of an exchange between centres, a silylation, an addition to an oxo or a transfer of O.", "In 47 random cases with a rate, most of them small, a separate search from other random starts gave one over ten times higher in 1 (2%), by 300,000 times, and over ten times lower in 2.", "DFT refines only the potential's lowest saddle for a stage, unless that fails. "], "molecules": {"SiH2Cl2": {"spin": "singlet", "reacting_bonds": ["Si–H 1.47 Å, order 0.94"], "charges_e": ["Si +0.35"], "dipole_D": 1.23, "symmetry_number": 2}, "H2O2": {"spin": "singlet", "reacting_bonds": ["H–O 0.97 Å, order 0.98"], "dipole_D": 1.85, "symmetry_number": 2}, "SiHCl2OOH": {"spin": "singlet", "reacting_bonds": ["Si–O 1.66 Å, order 1.10; summed over that group's 2 donor atoms, 1.22"], "charges_e": ["Si +0.39"], "dipole_D": 1.23, "symmetry_number": 1}, "H2": {"spin": "singlet", "reacting_bonds": ["H–H 0.76 Å, order 1.00"], "dipole_D": 0.0, "symmetry_number": 2}}, "reaction_enthalpy_at_298_K_kJ_mol": {"ωB97M-V": -87.7, "PW6B95-D3(BJ)": -85.5, "PBE0-D3(BJ)": -78.6, "r²SCAN-D4": -95.2, "CCSD(T)": -87.8, "range": "16.6 kJ/mol, 19% of their mean size", "signs": "agree"}, "of_which_zero_point_kJ_mol": -17.5, "reaction_entropy_at_298_K_J_mol_K": -36.8, "ωB97M-V_reaction_free_energy_at_1_bar_kJ_mol": {"100 °C": -74.0, "200 °C": -70.8, "300 °C": -67.9, "400 °C": -65.3}, "paths": [{"whole_spin": "singlet", "tries": 264, "path": "The lowest found. A lower one may exist.", "stages": [{"saddle_between": "the reactants' complex and the products' complex, by descents in DFT", "imaginary_mode_cm-1": "1372i", "enthalpy_over_the_free_reactants_at_298_K_kJ_mol": {"ωB97M-V": 128.6, "PW6B95-D3(BJ)": 126.2, "PBE0-D3(BJ)": 117.8, "r²SCAN-D4": 105.5, "CCSD(T)": 137.9, "range": "32.4 kJ/mol, 26% of their mean size", "signs": "agree"}, "of_which_zero_point_kJ_mol": -6.2, "entropy_at_298_K_J_mol_K": -163.1, "parting": ["Si–H 1.71 Å, order 0.56", "H–O 1.14 Å, order 0.52"], "forming": ["Si–O 1.81 Å, order 0.76; summed over that group's 2 donor atoms, 0.82", "H–H 1.13 Å, order 0.34"], "other_bonds_between_the_two": ["Si–H 1.93 Å, order 0.15"], "charge_on_the_first_reactants_atoms_e": -0.08, "structure_Å": "Cl 0.00 0.00 0.00; Si -0.75 -1.24 1.43; H -1.79 -2.19 1.01; H 0.48 -2.39 1.15; Cl -2.02 0.09 2.49; O 0.31 -1.42 2.89; H 0.92 -1.94 2.09; O 0.70 -0.34 3.74; H -0.14 0.17 3.75"}]}], "rates": {"°C": [100, 200, 300, 400], "log10_rate_constant_cm3_per_molecule_and_s": {"ωB97M-V": [-32.3, -28.6, -26.1, -24.3], "PW6B95-D3(BJ)": [-32.0, -28.4, -25.9, -24.1], "PBE0-D3(BJ)": [-30.8, -27.4, -25.1, -23.5], "r²SCAN-D4": [-29.1, -26.1, -24.0, -22.5], "CCSD(T)": [-33.6, -29.6, -27.0, -25.0], "range": [4.5, 3.5, 3.0, 2.5]}, "ωB97M-V_log10_chance_per_collision": [-22.9, -19.3, -16.9, -15.1], "ωB97M-V_limited_at_300_°C_by": "a saddle", "ωB97M-V_tunnelling_factor_at_the_highest_saddle": [4.6, 2.3, 1.7, 1.5]}, "run_times": ["search over shapes, conformers and spins, with the learned potential OrbMol-v2, 4 runs (2 to 7 atoms): 12 to 27 s each on 4 vCPUs (AMD EPYC, Intel Xeon).", "ωB97X-D3(BJ) relaxations and vibrations, and single points in four functionals, in PySCF, 3 runs (2 to 5 atoms): 8 to 66 s each on 4 vCPUs (AMD EPYC).", "ωB97X-D3(BJ) relaxations and vibrations, and single points in four functionals, in PySCF (7 atoms): 212 s on 8 vCPUs (AMD EPYC).", "search for a reaction's path, with the learned potential OrbMol-v2, 2 runs (9 atoms): 210 to 239 s each on 16 vCPUs (AMD EPYC, Intel Xeon).", "ωB97X-D3(BJ) saddle search and vibrations, and single points in four functionals, in PySCF (9 atoms): 415 s on 8 vCPUs (AMD EPYC).", "CCSD(T) in a triple-zeta basis, and MP2 in that and a quadruple-zeta one, in PySCF, 2 runs (7 to 9 atoms): 239 to 469 s each on 8 vCPUs (AMD EPYC, Intel Xeon).", "CCSD(T) in a triple-zeta basis, and MP2 in that and a quadruple-zeta one, in PySCF, 3 runs (2 to 5 atoms): 4 to 63 s each on 4 vCPUs (AMD EPYC)."]}